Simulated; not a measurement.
{"formula": "Y8Sn3Te4S", "space_group": "R-3m", "property": "plasma frequency and Fermi velocity", "method": {"name": "r²SCAN+rVV10", "program": "The DFT code and BoltzTraP2 26.3.1", "known_error": "In our tests on 28 metals, its plasma frequencies missed the measured ones by 13% in the median and were mostly too high, most of all in the magnets Fe and FeSn, at 1.7 and 2.6 times the measured."}, "notes": ["BoltzTraP2 interpolated the bands from 344 irreducible k-points. The sums over the Fermi surface are at 300 K, without spin–orbit coupling. The plasma frequency is Drude's, unscreened. All electrons are taken to have one mean free path λ, which isn't calculated. Correlations that make electrons heavier are left out."], "structure": {"cell": {"a": 8.618, "c": 21.345}, "sites": [["Y", "6c", 0, 0, 0.2458], ["Y", "18h", 0.1695, 0.8305, 0.0903], ["Sn", "9d", 0.5, 0, 0.5], ["Te", "3a", 0, 0, 0], ["Te", "9e", 0.5, 0, 0], ["S", "3b", 0, 0, 0.5]], "relaxed_in": "r²SCAN+rVV10", "starting_structure": "a guess, made by putting other elements into a known structure and scaling its cell"}, "values": {"plasma_frequency_eV": 3.25, "rms_fermi_velocity_1e5_m_per_s": 6.59, "resistivity_times_mean_free_path_1e-16_ohm_m2": 30.8, "lowest_plasma_frequency_eV": 3.19, "highest_plasma_frequency_eV": 3.27, "resistivity_times_mean_free_path_along_best_axis_1e-16_ohm_m2": 30.4, "resistivity_times_mean_free_path_along_worst_axis_1e-16_ohm_m2": 31.7}, "ground_state": {"method": "r²SCAN+rVV10", "program": "dft", "energy_above_hull_meV_per_atom": 32, "magnetic_order": "none"}, "notes_on_the_results": {"notes": ["The plasma frequency is 3.27 eV in the ab plane and 3.19 along c, with a root mean square of 3.25. On their own k-mesh, these sums have 0.27 states per eV and atom at the Fermi level.", "The resistivity times λ is 30.4 × 10⁻¹⁶ Ω m² in the ab plane and 31.7 along c, with a harmonic mean of 30.8."]}, "run_times": {"this_property": ["r²SCAN+rVV10 single point with band energies, 7 runs (16 atoms, 5×5×5 k-mesh): from 14 s (bands at 65 k-points) to 81 s (bands at 320 k-points) on 16 vCPUs, summing to 3.6 min.", "BoltzTraP2, band interpolation and Boltzmann transport, 4 runs (16 atoms, 4 bands): from 2 s (32 irreducible k-points) to 3 s (344 irreducible k-points) on 4 vCPUs (AMD EPYC), summing to 10 s.", "Together these used 58 vCPU-minutes."]}}